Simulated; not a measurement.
{"material": "Cmcm ZrSi₂(010) on Fm-3m PbSe(110)", "family": "metals on semiconductors and insulators", "design": {"substrate": "PbSe", "film": "ZrSi2", "fit": 1}, "method": "One abrupt interface between two stoichiometric slabs in vacuum, at 0 K, with the film strained to the substrate. Indices are on the axes of each space group's standard setting. Each crystal was relaxed beforehand in r²SCAN+rVV10 in VASP. The learned potential PET-MAD ranked its faces and endings, and with D3 chose the arrangement, and but for magnetic metals and some other magnets set the film's thinning and inner displacements and each slab's far face, which DFT holds as they are. r²SCAN+rVV10 in our DFT code (PAW, 480 eV, dipole correction) relaxed up to 6 Å on each side of the interface, and the same atoms of each slab alone, for up to three pairs of endings. The values are those of the pair with the highest work of separation less the cost of its two cuts, which is the potential's less what the bare slabs gain in DFT. Band edges are those of the unstrained bulk crystals in HSE06, plus any spin–orbit shift, lined up by the atoms' potentials in each slab's middle, and followed to the interface along any field there. The spin–orbit shifts of PbSe are HSE06's own, on that build. They're how far the whole zone's edges move, against the mean potential, when the coupling is turned on.", "check_against_measurements": {"summary": "The barriers were compared with published measurements on 249 pairs, whatever face was measured and with a pair's two barriers related by its measured gap, and were 0.45 eV off for electrons and 0.53 for holes (root mean square), with the largest misses on wide gaps. Their differences between two substrates under one metal beat predicting none, though for electrons only narrowly without the gaps of over 5 eV, but those between two metals on one substrate didn't: they were 0.44 eV off against 0.38, though 70% of those measured at 0.2 eV or more had the right sign. The works were compared with those of 62 pairs, mostly from liquid drops on ceramics or glass and then raised by 28% (the median by which the solid metals' calculated surface energies exceed their liquids' measured surface tensions), and were 0.76 J/m² too high on average, most of all on nitrides, SiC and diamond, and their differences were worse than predicting none (1.04 against 0.54 J/m²). The dipole is unchecked. Where two metals' barriers were calculated to differ by 0.65 eV or more, the measured difference was typically a third of that, so a ranking of metals is the calculation's, and may not hold in real contacts. The 25 electron barriers that were calculated at 0.6 eV or less, with 1.5 eV or more for holes, were 0.5 eV too low on average. About a fifth of the library was added after this comparison: most of its magnets, ordered alloys and semimetals, every crystal of over 24 atoms, and those with Pr, Nd or a noble gas. Eleven electron barriers with those metals, seven of them Cr's, were then 0.77 eV off, or 0.43 without Cr on BN, which was 2.2 eV too low. Three more were stopped unfinished.", "properties": {"electron barrier": {"bar": "missed, with an error in a change of substrate of 0.63 eV, against a bar of 0.40 and 1.31 for predicting no change", "least_change_taken_as_resolved": "0.65 eV"}, "hole barrier": {"bar": "missed, with an error in a change of substrate of 0.80 eV, against a bar of 0.40 and 1.71 for predicting no change", "least_change_taken_as_resolved": "0.8 eV"}}, "failed": {"a barrier's change between two metals on one substrate": "an error of 0.44 eV, against a bar of 0.40 and 0.38 for predicting no change", "work of separation": "an error in a change of 1.04 J/m², against a bar of 0.45 and 0.54 for predicting no change"}}, "known_limit": "Against measurements of liquid metals on crystals with a gap, this method's works of separation did worse than predicting no change. They are those of ideal, clean faces, and can be many times the measured ones, above all on diamond, SiC and nitrides. Our DFT code often warns that a k-mesh, which is shifted off Γ, lacks the crystal's symmetry. For 107 bulk crystals with that warning, the HSE06 gaps were within 0.1 eV of VASP's. Its effect on the slabs is untested.", "warnings": ["Nothing tests how far the two crystals would react in time, or whether this interface could be grown. Other faces, endings or oxygen contents can give very different values."], "caution": "Some of these results are doubtful; see the notes after them.", "substrate": {"formula": "PbSe", "space_group": "Fm-3m", "lattice_lengths_A": [6.145, 6.145, 6.145], "face": "(110)", "cells_in_the_ending": 1, "outer_planes_before_relaxing": "PbSe, PbSe at 2.2 Å", "on_the_relaxed_bare_face": "each element's outermost atom lies at a depth of 0.0 Å for Se and 0.0 Å for Pb", "hse06_gap_eV": 0.15, "r2scan_rvv10_gap_without_spin_orbit_coupling_eV": 0.57, "spin_orbit_coupling_included": true, "bare_ionisation_energy_eV": 4.63, "bare_electron_affinity_eV": 4.47}, "film": {"formula": "ZrSi2", "space_group": "Cmcm", "lattice_lengths_A": [3.682, 14.811, 3.664], "face": "(010)", "cells_in_the_ending": 1, "outer_planes_before_relaxing": "Zr, Si at 0.8 Å, Si at 2.3 Å", "on_the_relaxed_bare_face": "each element's outermost atom lies at a depth of 0.0 Å for Zr and 0.3 Å for Si", "note": "The lattice lengths are the unstrained crystal's, and the bare levels the strained film's.", "bare_work_function_eV": 3.4}, "fit": "6 cells of ZrSi₂(010) on 3 of PbSe(110), with [100] along [1-1-2], in 80.1 Å² and 138 atoms; the film is strained by +2.2% and −3.2% in the plane and +0.4% along its normal", "values": {"electron_barrier_eV": null, "hole_barrier_eV": null, "work_of_separation_J_per_m2": 1.69, "shortest_distance_across_A": 2.65, "interface_dipole_eV": null}, "standard_errors": {"electron_barrier_eV": null, "hole_barrier_eV": null, "interface_dipole_eV": null}, "definitions": {"electron_barrier_eV": "The substrate's conduction edge less the Fermi level.", "hole_barrier_eV": "The Fermi level less the substrate's valence edge.", "work_of_separation_J_per_m2": "The energy to part the interface into two relaxed slabs, with the film still strained.", "shortest_distance_across_A": "The shortest distance between an atom of the substrate and one of the film.", "interface_dipole_eV": "How far joining raises the film's levels against the substrate's, from where a common vacuum level puts them.", "standard_errors": "Rough allowances for tied endings, a field in a slab, charge in r²SCAN's bands or a semimetal's gap on the k-mesh. They aren't statistical, and leave out the method's own error."}, "search": ["the learned potential PET-MAD, with D3's dispersion, relaxed 30 placings of 3 pairs of endings, and has a work of separation of 1.61 J/m² for this one", "PbSe ends, before relaxing and in one cell of its face, in PbSe, PbSe at 2.2 Å", "ZrSi₂ ends, before relaxing and in one cell of its face, in Zr, Si at 0.8 Å, Si at 2.3 Å"], "other_endings": null, "bonding": "shortest distance across 2.65 Å (Zr–Se, the film's atom first); contacts within 1.17 times their covalent radii and 0.7 Å of both atoms' shortest: Zr–Se 6.2 per nm² at 2.65–2.82 Å, Si–Pb 1.2 per nm² at 2.76 Å, Zr–Pb 7.5 per nm² at 2.96–3.33 Å", "structure": {"cell_A": [[4.345, 6.145, 0.0], [-8.69, 6.145, 0.0], [0.0, 0.0, 50.4]], "symbols": "Pb Se Pb Se Pb Se Pb Se Pb Se Pb Se Pb Se Pb Se Pb Se Pb Se Pb Se Pb Se Pb Se Pb Se Pb Se Pb Se Pb Se Pb Se Pb Se Pb Se Pb Se Pb Se Pb Se Pb Se Pb Se Pb Se Pb Se Pb Se Pb Se Pb Se Pb Se Pb Se Pb Se Si Si Zr Si Si Zr Si Si Zr Si Si Zr Si Si Zr Si Si Zr Si Si Zr Si Si Zr Si Si Zr Si Si Zr Si Si Zr Si Si Zr Si Si Zr Si Si Zr Si Si Zr Si Si Zr Si Si Zr Si Si Zr Si Si Zr Si Si Zr Si Si Zr Si Si Zr Si Si Zr Si Si Zr", "substrate_atoms": 66, "positions_from_the_learned_potential_A": [[-4.34, 6.34, 6.81], [-4.35, 9.13, 6.77], [-2.18, 9.23, 8.71], [-2.17, 6.14, 8.74], [-4.34, 6.17, 11.12], [-4.34, 9.18, 11.12], [-2.17, 9.22, 13.2], [-2.17, 6.14, 13.2], [-4.35, 6.14, 15.37], [-4.35, 9.22, 15.37], [-2.17, 9.22, 17.55], [-2.17, 6.14, 17.55], [-4.35, 6.14, 19.72], [-4.35, 9.22, 19.72], [-2.17, 9.22, 21.89], [-2.17, 6.14, 21.89], [-4.25, 6.15, 24.11], [-4.26, 9.22, 24.16], [-2.08, 9.22, 26.31], [-2.08, 6.13, 26.17], [-3.37, 7.06, 29.01], [-5.08, 10.62, 28.87], [0.0, 0.2, 6.81], [-0.0, 2.99, 6.77], [2.17, 3.08, 8.71], [-6.52, 6.14, 8.74], [0.0, 0.03, 11.12], [0.0, 3.04, 11.12], [2.17, 3.07, 13.2], [-6.52, 6.14, 13.2], [0.0, 0.0, 15.37], [0.0, 3.07, 15.37], [2.17, 3.07, 17.55], [-6.52, 6.14, 17.55], [0.0, 0.0, 19.72], [0.0, 3.07, 19.72], [2.17, 3.07, 21.89], [-6.52, 6.14, 21.89], [-0.02, 0.02, 24.12], [0.06, 3.06, 24.14], [2.21, 3.12, 26.2], [-6.47, 6.14, 26.06], [-7.33, 6.27, 28.71], [-0.02, 2.83, 28.37], [0.0, 6.34, 6.81], [-0.0, 9.13, 6.77], [-2.18, 3.08, 8.71], [2.17, 6.14, 8.74], [0.0, 6.17, 11.12], [0.0, 9.18, 11.12], [-2.17, 3.07, 13.2], [2.17, 6.14, 13.2], [0.0, 6.14, 15.37], [-4.35, 3.07, 15.37], [-2.17, 3.07, 17.55], [2.17, 6.14, 17.55], [0.0, 6.14, 19.72], [-4.35, 3.07, 19.72], [-2.17, 3.07, 21.89], [2.17, 6.14, 21.89], [0.01, 6.13, 24.12], [-0.09, 9.22, 24.18], [-2.27, 2.96, 26.42], [2.07, 6.15, 26.17], [-0.03, 5.8, 28.38], [-4.16, 3.11, 28.72], [1.13, 4.02, 43.63], [-1.4, 3.5, 43.6], [-0.32, 5.04, 41.43], [0.04, 2.48, 40.72], [0.76, 6.58, 39.13], [1.12, 4.02, 38.34], [2.21, 5.55, 36.21], [-0.32, 5.04, 36.18], [-1.43, 3.51, 34.05], [1.09, 4.04, 33.2], [-0.34, 5.07, 31.55], [2.29, 5.5, 31.04], [-1.05, 0.95, 43.63], [0.77, 6.57, 43.6], [-2.5, 1.97, 41.43], [2.21, 5.55, 40.72], [-1.41, 3.5, 39.13], [-1.05, 0.94, 38.34], [0.04, 2.48, 36.21], [-2.49, 1.97, 36.18], [0.76, 6.59, 34.05], [-1.07, 0.96, 33.24], [-2.48, 1.93, 31.58], [0.05, 2.5, 31.0], [-1.77, 6.07, 43.63], [-4.3, 5.55, 43.6], [-3.22, 7.09, 41.43], [-2.86, 4.53, 40.72], [-2.13, 8.63, 39.13], [-1.77, 6.07, 38.34], [-0.68, 7.6, 36.21], [-3.22, 7.09, 36.18], [-4.28, 5.54, 34.05], [-1.74, 6.04, 33.2], [-3.2, 7.1, 31.74], [-0.68, 7.66, 30.88], [-3.94, 3.0, 43.63], [-2.13, 8.62, 43.6], [-5.39, 4.01, 41.43], [-0.69, 7.6, 40.72], [-4.31, 5.55, 39.13], [-3.95, 2.99, 38.34], [-2.86, 4.53, 36.21], [-5.39, 4.02, 36.18], [-2.12, 8.61, 34.05], [-3.94, 2.98, 33.13], [-5.45, 4.02, 31.62], [-2.93, 4.48, 30.85], [-4.67, 8.12, 43.63], [-7.2, 7.6, 43.6], [-6.12, 9.14, 41.43], [-5.75, 6.58, 40.72], [-5.03, 10.67, 39.13], [-4.67, 8.11, 38.34], [-3.58, 9.65, 36.21], [-6.11, 9.14, 36.18], [-7.22, 7.61, 34.07], [-4.66, 8.13, 33.29], [-6.14, 9.11, 31.7], [-3.65, 9.66, 31.01], [-6.84, 5.04, 43.63], [-5.02, 10.67, 43.6], [-8.29, 6.06, 41.43], [-3.58, 9.65, 40.72], [-7.2, 7.6, 39.13], [-6.84, 5.04, 38.34], [-5.75, 6.58, 36.21], [-8.29, 6.07, 36.18], [-5.04, 10.68, 34.07], [-6.84, 5.02, 33.29], [-8.27, 6.09, 31.74], [-5.73, 6.58, 31.18]], "relaxed_positions_A": [[-4.34, 6.34, 6.81], [-4.35, 9.13, 6.77], [-2.18, 9.23, 8.71], [-2.17, 6.14, 8.74], [-4.34, 6.17, 11.12], [-4.34, 9.18, 11.12], [-2.17, 9.22, 13.2], [-2.17, 6.14, 13.2], [-4.35, 6.14, 15.37], [-4.35, 9.22, 15.37], [-2.17, 9.22, 17.55], [-2.17, 6.14, 17.55], [-4.35, 6.14, 19.72], [-4.35, 9.22, 19.72], [-2.17, 9.22, 21.89], [-2.17, 6.14, 21.89], [-4.25, 6.15, 24.09], [-4.29, 9.21, 24.17], [-2.1, 9.22, 26.28], [-2.1, 6.12, 26.18], [-3.36, 7.05, 28.97], [-5.09, 10.59, 28.84], [0.0, 0.2, 6.81], [-0.0, 2.99, 6.77], [2.17, 3.08, 8.71], [-6.52, 6.14, 8.74], [0.0, 0.03, 11.12], [0.0, 3.04, 11.12], [2.17, 3.07, 13.2], [-6.52, 6.14, 13.2], [0.0, 0.0, 15.37], [0.0, 3.07, 15.37], [2.17, 3.07, 17.55], [-6.52, 6.14, 17.55], [0.0, 0.0, 19.72], [0.0, 3.07, 19.72], [2.17, 3.07, 21.89], [-6.52, 6.14, 21.89], [0.0, 0.01, 24.12], [0.04, 3.05, 24.13], [2.16, 3.11, 26.17], [-6.47, 6.11, 26.08], [-7.39, 6.23, 28.74], [-0.1, 3.01, 28.38], [0.0, 6.34, 6.81], [-0.0, 9.13, 6.77], [-2.18, 3.08, 8.71], [2.17, 6.14, 8.74], [0.0, 6.17, 11.12], [0.0, 9.18, 11.12], [-2.17, 3.07, 13.2], [2.17, 6.14, 13.2], [0.0, 6.14, 15.37], [-4.35, 3.07, 15.37], [-2.17, 3.07, 17.55], [2.17, 6.14, 17.55], [0.0, 6.14, 19.72], [-4.35, 3.07, 19.72], [-2.17, 3.07, 21.89], [2.17, 6.14, 21.89], [0.01, 6.14, 24.11], [-0.09, 9.22, 24.15], [-2.3, 3.02, 26.38], [2.07, 6.16, 26.17], [0.06, 5.86, 28.35], [-4.17, 3.13, 28.71], [1.15, 4.01, 43.65], [-1.38, 3.5, 43.62], [-0.3, 5.03, 41.45], [0.06, 2.47, 40.73], [0.78, 6.57, 39.14], [1.15, 4.01, 38.36], [2.23, 5.55, 36.23], [-0.3, 5.04, 36.19], [-1.41, 3.5, 34.05], [1.11, 4.04, 33.21], [-0.31, 5.07, 31.55], [2.3, 5.53, 31.01], [-1.02, 0.94, 43.65], [0.79, 6.57, 43.62], [-2.47, 1.96, 41.45], [2.23, 5.55, 40.73], [-1.39, 3.5, 39.14], [-1.03, 0.94, 38.36], [0.06, 2.48, 36.23], [-2.47, 1.96, 36.19], [0.78, 6.59, 34.05], [-1.04, 0.95, 33.24], [-2.45, 1.94, 31.58], [0.06, 2.49, 30.98], [-1.75, 6.06, 43.65], [-4.28, 5.54, 43.62], [-3.2, 7.08, 41.45], [-2.84, 4.52, 40.73], [-2.11, 8.62, 39.14], [-1.75, 6.06, 38.36], [-0.66, 7.6, 36.23], [-3.2, 7.09, 36.19], [-4.26, 5.54, 34.07], [-1.73, 6.05, 33.22], [-3.17, 7.1, 31.73], [-0.67, 7.64, 30.84], [-3.92, 2.99, 43.65], [-2.1, 8.62, 43.62], [-5.37, 4.01, 41.45], [-0.66, 7.59, 40.73], [-4.28, 5.55, 39.14], [-3.92, 2.99, 38.36], [-2.84, 4.52, 36.23], [-5.37, 4.01, 36.19], [-2.09, 8.6, 34.07], [-3.92, 2.99, 33.14], [-5.41, 4.02, 31.61], [-2.9, 4.5, 30.82], [-4.64, 8.11, 43.65], [-7.17, 7.59, 43.62], [-6.09, 9.13, 41.45], [-5.73, 6.57, 40.73], [-5.01, 10.67, 39.14], [-4.65, 8.11, 38.36], [-3.56, 9.64, 36.23], [-6.09, 9.13, 36.19], [-7.19, 7.6, 34.08], [-4.64, 8.11, 33.3], [-6.11, 9.11, 31.72], [-3.59, 9.66, 31.0], [-6.82, 5.04, 43.65], [-5.0, 10.66, 43.62], [-8.27, 6.06, 41.45], [-3.56, 9.64, 40.73], [-7.18, 7.6, 39.14], [-6.82, 5.04, 38.36], [-5.73, 6.57, 36.23], [-8.26, 6.06, 36.19], [-5.01, 10.67, 34.08], [-6.8, 5.02, 33.28], [-8.24, 6.09, 31.72], [-5.7, 6.57, 31.14]], "largest_force_eV_per_A": 0.04}, "notes_on_the_results": {"warnings": ["Spin–orbit coupling may close or invert PbSe's gap, so its edges may be out by a few tenths of an eV.", "The joined cell has rearranged, moving an atom of Se in PbSe by 1.6 Å, and another search could end elsewhere.", "The crystals have begun to react or mix, and the values include that. These atoms have lost at least half of their shortest bonds to their own crystal, and are bonded to the other: 1 Pb of PbSe (from Se to Si).", "The comparison with measurements had no search of the whole zone, and took every spin–orbit shift from r²SCAN, so it doesn't test how the edges of PbSe are found here."], "why_null": "Values of other_endings, electron_barrier_eV, hole_barrier_eV and interface_dipole_eV that aren't known to be sound are left out."}, "run_times": ["structure search with the learned potential PET-MAD and D3 (138 atoms): 317 s on 16 vCPUs (AMD EPYC).", "r²SCAN+rVV10 potentials and edges of a bulk crystal in our DFT code (2 atoms): 4 s on 16 vCPUs (AMD EPYC).", "HSE06 band edges of a bulk crystal in our DFT code (2 atoms): 6 s on 16 vCPUs (AMD EPYC).", "r²SCAN+rVV10 relaxation of a slab in our DFT code, 7 runs (66 to 138 atoms): 42 to 381 s each on 16 vCPUs (AMD EPYC, Intel Xeon).", "r²SCAN+rVV10 single point of a slab in our DFT code, 7 runs (66 to 138 atoms): 27 to 449 s each on 16 vCPUs (AMD EPYC).", "HSE06 band edges of PbSe, at listed points and over the zone, in our DFT code (2 atoms): 9 s on 16 vCPUs (Intel Xeon).", "HSE06 band edges of PbSe over the zone, without and with spin–orbit coupling, each started from r²SCAN, in our DFT code (2 atoms): 41 s on 16 vCPUs (Intel Xeon)."]}